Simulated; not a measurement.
{"series": "Single impacts of Cl at 5 eV on a monolayer of MoS₂, along the normal", "what_changes": "the aim", "about": "These values are gathered from the members' own records, and the series may have further members that aren't given here. A pair of members is compared in the methods that have both. The methods disagree on it if two put it in opposite orders, each by more than any stated margin, and it's otherwise too close to tell if one is within that margin. Signs are counted likewise. A percentage is null where the mean size is within the margin. Agreement between methods doesn't show that they're right.", "quantities": [{"quantity": "the share of its energy that the projectile takes away, in %", "methods_and_checks": ["Each value is from one trajectory of a neutral atom into a slab at rest, by Born–Oppenheimer dynamics in VASP in the functional that is named. It hasn't been checked against measurements. The periodic cells are small, which can change what leaves and the damage. Such cells were tested against much larger ones with Ar, on a learned potential. Where either cell lost an atom off its top, both lost as many in about 70%. The counts of broken bonds differed by 28% of their mean. Bonds are judged by distance."], "members": [{"member": "a point 0.1 Å from the highest Mo atom", "note": "In r²SCAN: The Cl is reflected, and keeps 1.41 eV (28.2% of its energy). Nothing else leaves within 222 fs. No bond is left broken or new.", "r²SCAN": 28.2}, {"member": "point 1 of an evenly scattered sequence", "note": "In r²SCAN: The Cl is reflected, and keeps 1.50 eV (30.1% of its energy). Nothing else leaves within 212 fs. No bond is left broken or new.", "r²SCAN": 30.1}]}, {"quantity": "the projectile's greatest depth beneath the host's highest atom, in Å", "methods_and_checks": ["Each value is from one trajectory of a neutral atom into a slab at rest, by Born–Oppenheimer dynamics in VASP in the functional that is named. It hasn't been checked against measurements."], "members": [{"member": "a point 0.1 Å from the highest Mo atom", "r²SCAN": -1.1}, {"member": "point 1 of an evenly scattered sequence", "r²SCAN": -1.01}]}, {"quantity": "the greatest kinetic energy of any of the slab's atoms, in eV", "methods_and_checks": ["Each value is from one trajectory of a neutral atom into a slab at rest, by Born–Oppenheimer dynamics in VASP in the functional that is named. It hasn't been checked against measurements."], "members": [{"member": "a point 0.1 Å from the highest Mo atom", "r²SCAN": 0.75}, {"member": "point 1 of an evenly scattered sequence", "r²SCAN": 0.87}]}, {"quantity": "the potential energy at the step with the greatest force on the projectile, in eV", "methods_and_checks": ["Single points in VASP on structures from one r²SCAN trajectory for each member, counted from the slab at rest and the projectile far away. All the methods share those structures, and what an impact leaves is partly chance, so their agreement doesn't make a jump between members a trend. No such energy has been checked against a measurement."], "members": [{"member": "a point 0.1 Å from the highest Mo atom", "r²SCAN": 3.64, "r²SCAN+rVV10": 3.46, "PBEsol": 2.7, "RPBE": 3.91}, {"member": "point 1 of an evenly scattered sequence", "r²SCAN": 3.71, "r²SCAN+rVV10": 3.53, "PBEsol": 2.89, "RPBE": 4.16}], "agreement": {"margin": 0.2, "all methods": {"on_each_member's_sign": {"agree": 2, "disagree": 0}, "on_each_pair's_order": {"agree": 0, "disagree": 0, "too_close_to_tell": 1}}, "r²SCAN+rVV10 against r²SCAN": {"on_each_member's_sign": {"agree": 2, "disagree": 0}, "on_each_pair's_order": {"agree": 0, "disagree": 0, "too_close_to_tell": 1}, "mean_difference": -0.18, "mean_absolute_difference_as_percent_of_the_mean_size": 4.9, "mean_absolute_difference_in_changes_between_members_as_percent_of_their_mean_size": null}, "PBEsol against r²SCAN": {"on_each_member's_sign": {"agree": 2, "disagree": 0}, "on_each_pair's_order": {"agree": 0, "disagree": 0, "too_close_to_tell": 1}, "mean_difference": -0.88, "mean_absolute_difference_as_percent_of_the_mean_size": 23.9, "mean_absolute_difference_in_changes_between_members_as_percent_of_their_mean_size": null}, "RPBE against r²SCAN": {"on_each_member's_sign": {"agree": 2, "disagree": 0}, "on_each_pair's_order": {"agree": 0, "disagree": 0, "too_close_to_tell": 1}, "mean_difference": 0.36, "mean_absolute_difference_as_percent_of_the_mean_size": 9.8, "mean_absolute_difference_in_changes_between_members_as_percent_of_their_mean_size": null}}}]}